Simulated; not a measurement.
{"formula": "Rb2CeP2S7", "space_group": "C2", "property": "refractive index and optical absorption", "method": {"name": "r²SCAN+rVV10 by independent particles, moved to HSE06's gap, without excitons, local fields, phonons or spin–orbit coupling", "program": "dft", "known_error": "We have no test on magnets, and in our tests on 54 other crystals with direct gaps over 1.2 eV, it missed the refractive index measured below the gap by 3% on average."}, "notes": ["Spin–orbit coupling, which is left out, splits a partly filled f shell, and may change the gap and this spectrum markedly.", "The onsets share the error of HSE06's gap. We have no test on such magnets, and in our tests on 44 magnetic insulators of 3d metals HSE06 missed the measured gap by 0.7 eV on average.", "Coordinates of k are in the reciprocal axes of the conventional cell.", "The remaining notes are on the crystal's structure and ground state.", "r²SCAN leaves the 4f electron of trivalent Ce at the Fermi level, which can make an insulator a metal. A partly filled 4f shell has several states in r²SCAN, and a calculation can end in one that is up to 0.1 eV per atom above the lowest.", "r²SCAN+rVV10 can choose the wrong magnetic order, or give one to a crystal that really has none."], "caution": "Some of these results are doubtful; see the notes after them.", "structure": {"cell": {"a": 22.787, "b": 6.771, "c": 8.805, "beta": 100.77}, "sites": [["Rb", "4c", 0.0307, 0, 0.2671], ["Rb", "4c", 0.1969, 1.0095, 0.8638], ["Ce", "4c", 0.1562, 0.5162, 0.4523], ["P", "4c", 0.0292, 0.5001, 0.6159], ["P", "4c", 0.2025, 0.9772, 0.2751], ["S", "4c", 0.0258, 0.5003, 0.2311], ["S", "4c", 0.0796, 0.7481, 0.6143], ["S", "4c", 0.0809, 0.2565, 0.6099], ["S", "4c", 0.155, 0.2255, 0.2029], ["S", "4c", 0.1582, 0.7391, 0.1676], ["S", "4c", 0.2144, 0.4993, 0.7766], ["S", "4c", 0.2123, 0.9282, 0.5095]], "relaxed_in": "r²SCAN+rVV10", "starting_structure": "a guess, made by putting other elements into another crystal's structure, and relaxing or resizing it with learned potentials"}, "values": {"refractive_index_at_long_wavelengths": 1.95, "electronic_permittivity": 3.81, "refractive_index_at_589_nm": 1.99, "refractive_index_at_589_nm_by_polarisation": {"at 26° from c": 1.93, "along b": 2.01, "at 16° from a": 2.04}, "birefringence_at_long_wavelengths": 0.093, "birefringence_at_589_nm": 0.103, "abbe_number": 32, "onset_of_direct_absorption_at_1_per_μm_eV": 3.97, "onset_above_band_gap_eV": 0.7, "onset_of_direct_absorption_at_10_per_μm_eV": 5.47, "direct_absorption_at_589_nm_per_μm": 0, "efficiency_of_an_ideal_solar_cell_0.5_μm_thick_by_direct_absorption_percent": 0.5}, "ground_state": {"method": "r²SCAN+rVV10", "program": "dft", "energy_above_hull_meV_per_atom": 9, "magnetic_order": "ferromagnetic", "kind_of_order_is_decided_in_this_method": false}, "notes_on_the_results": {"notes": ["Every transition is moved up by 2.38 eV, which makes the least direct gap 3.31 eV, as in HSE06. The band gap in HSE06 is 3.27 eV, and without phonons nothing is absorbed between the two.", "The transition across r²SCAN+rVV10's least direct gap, at the zone-boundary point k = (1, 0, −0.5), is forbidden or nearly so: its Kane energy 2|p|²/m is under 0.01 eV. No transition at that point up to 3.0 eV higher has a mean Kane energy of 1 eV.", "Direct absorption that is under 1 per μm, but can still matter in a thick piece, begins at the least direct gap of 3.31 eV.", "Some polarisation reaches 1 per μm at 3.36 eV, but from 3.42 to 3.89 eV none does, and only at 4.64 eV do they all. The first polarisation lies along b and the last perpendicular to the ab plane, 90° apart. In between, the strongest absorption falls back to 0.00 per μm, at 3.73 eV.", "Up to 10 eV, the mean ε₂, smoothed by 0.1 eV, has a peak of 5.4 at 7.4 eV.", "The shift exceeds the gap that it corrects, so the strength of the absorption near the edge is uncertain. Where that absorption is strong, the index is uncertain too, even at long wavelengths. In a magnet one shift for all transitions is crude, and those within an ion's own shell, which colour many such crystals, are missing. Local fields, which are strong in a molecule or a molecular ion, would lower the index most along its bonds, and can halve the birefringence. r²SCAN+rVV10 misplaces the f levels of Ce, so the transitions from or to them are unreliable.", "A weaker band lies below the main absorption, and the onset at 1 per μm may be either's.", "The remaining notes are on the crystal's structure and ground state.", "The crystal's relaxation moved far from the starting structure.", "The magnetic order is undecided, since the lowest states are too close to rank with confidence.", "The gap depends on the order: in r²SCAN+rVV10 and on the same k-points, another state, with opposed spins and no net moment, has a gap that is 0.07 eV wider.", "Beside the open 4f shell of trivalent Ce, the gap in r²SCAN+rVV10 usually opens at the 4f levels, and one of this size was typically a third of HSE06's in our tests."]}, "run_times": {"this_property": ["HSE06 single point with band energies (24 atoms, 15 k-points, bands at 5 k-points, spin-polarised): 17 min on 32 vCPUs (Intel Xeon).", "r²SCAN+rVV10 single point with independent-particle optics, with its SCF unconverged, 4 runs (24 atoms, 144 k-points, spin-polarised): from 9.0 min (1 k-point for the optics, 61 empty bands) to 35 min (143 empty bands) on 16 vCPUs, summing to 96 min.", "r²SCAN+rVV10 single point with independent-particle optics, 2 runs (24 atoms, 144 k-points, spin-polarised): 14 min (1 k-point for the optics, 61 empty bands) and 19 min (143 empty bands, k·p interpolation between the k-points) on 32 vCPUs.", "Together these used 52 vCPU-hours."]}}